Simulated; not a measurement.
{"material": "P4/nmm NdSF(001) on Fm-3m MgO(100)", "family": "junctions of semiconductors and insulators", "design": {"substrate": "MgO", "film": "NdSF", "fit": 1}, "method": "One abrupt interface between two stoichiometric slabs in vacuum, at 0 K, with the film strained to the substrate. Indices are on the axes of each space group's standard setting. Each crystal was relaxed beforehand in r²SCAN+rVV10 in VASP. The learned potential PET-MAD ranked its faces and endings, and with D3 chose the arrangement, and but for magnetic metals and some other magnets set the film's thinning and inner displacements and each slab's far face, which DFT holds as they are. r²SCAN+rVV10 in our DFT code (PAW, 480 eV, dipole correction) relaxed up to 6 Å on each side of the interface, and the same atoms of each slab alone, for up to three pairs of endings. The values are those of the pair with the highest work of separation less the cost of its two cuts, which is the potential's less what the bare slabs gain in DFT. Band edges are those of the unstrained bulk crystals in HSE06, plus any spin–orbit shift from r²SCAN in VASP, lined up by the atoms' potentials in each slab's middle, and followed to the interface along any field there.", "check_against_measurements": {"summary": "The valence offsets were compared with published measurements on 103 pairs, whatever face was measured, and the conduction offsets on 40, many of them derived from measured gaps. They were 0.91 and 0.93 eV off (root mean square). Half of the valence offsets were within 0.38 eV, but 19 missed by over 1 eV, and the worst by 3.9 eV. Sorted afterwards, those with a face that is said to be made neutral by a partly filled plane, or with a warning of a field, did no better than predicting no change, and those with a gap of over 6 eV were about 1.2 eV off. The work and the dipole are unchecked. About a fifth of the library was added after this comparison: most of its magnets, ordered alloys and semimetals, every crystal of over 24 atoms, and those with Pr, Nd or a noble gas.", "properties": {"valence offset": {"bar": "missed, with a mean error in a change of 0.92 eV, against a bar of 0.35 and 1.76 for predicting no change", "least_change_taken_as_resolved": "0.95 eV"}, "conduction offset": {"bar": "missed, with a mean error in a change of 0.70 eV, against a bar of 0.35 and 1.42 for predicting no change", "least_change_taken_as_resolved": "0.95 eV"}}}, "known_limit": "Our DFT code often warns that a k-mesh, which is shifted off Γ, lacks the crystal's symmetry. For 107 bulk crystals with that warning, the HSE06 gaps were within 0.1 eV of VASP's. Its effect on the slabs is untested.", "warnings": ["The 4f electrons of Nd are held in the core, as for a trivalent atom, by pslibrary's PAW files with an added f projector that was set by agreement with VASP.", "In real NdSF, 4f levels can lie inside this gap, which may then be narrower, and neither code has them.", "Nothing tests how far the two crystals would react in time, or whether this interface could be grown. Other faces, endings or oxygen contents can give very different values."], "substrate": {"formula": "MgO", "space_group": "Fm-3m", "lattice_lengths_A": [4.185, 4.185, 4.185], "face": "(100)", "cells_in_the_ending": 1, "outer_planes_before_relaxing": "MgO, MgO at 2.1 Å", "on_the_relaxed_bare_face": "each element's outermost atom lies at a depth of 0.0 Å for O and 0.0 Å for Mg", "hse06_gap_eV": 6.69, "r2scan_rvv10_gap_without_spin_orbit_coupling_eV": 5.78, "spin_orbit_coupling_included": false, "bare_ionisation_energy_eV": 6.3, "bare_electron_affinity_eV": -0.39}, "film": {"formula": "NdSF", "space_group": "P4/nmm", "lattice_lengths_A": [3.932, 3.932, 6.899], "face": "(001)", "cells_in_the_ending": 1, "outer_planes_before_relaxing": "S, Nd at 0.9 Å, F₂ at 2.4 Å", "on_the_relaxed_bare_face": "each element's outermost atom lies at a depth of 0.0 Å for S, 0.9 Å for Nd and 2.5 Å for F", "note": "The lattice lengths are the unstrained crystal's, and the bare levels the strained film's.", "hse06_gap_eV": 2.05, "r2scan_rvv10_gap_without_spin_orbit_coupling_eV": 1.61, "spin_orbit_coupling_included": true, "bare_ionisation_energy_eV": 6.92, "bare_electron_affinity_eV": 4.87}, "fit": "5 cells of NdSF(001) on 9 of MgO(100), with [2-10] along [011], in 78.8 Å² and 252 atoms; the film is strained by +1.0% and +1.0% in the plane and −1.0% along its normal", "values": {"valence_offset_eV": -0.34, "conduction_offset_eV": -4.97, "work_of_separation_J_per_m2": 0.36, "shortest_distance_across_A": 3.03, "interface_dipole_eV": 0.28, "alignment": "staggered (type II), with the lower conduction edge in NdSF and the higher valence edge in MgO"}, "standard_errors": {}, "definitions": {"valence_offset_eV": "The film's valence edge less the substrate's.", "conduction_offset_eV": "The film's conduction edge less the substrate's.", "work_of_separation_J_per_m2": "The energy to part the interface into two relaxed slabs, with the film still strained.", "shortest_distance_across_A": "The shortest distance between an atom of the substrate and one of the film.", "interface_dipole_eV": "How far joining raises the film's levels against the substrate's, from where a common vacuum level puts them."}, "search": ["the learned potential PET-MAD, with D3's dispersion, relaxed 32 placings, and has a work of separation of 0.65 J/m² for this one", "MgO ends, before relaxing and in one cell of its face, in MgO, MgO at 2.1 Å", "NdSF ends, before relaxing and in one cell of its face, in S, Nd at 0.9 Å, F₂ at 2.4 Å", "the potential has no spin, and was given La in place of Nd"], "other_endings": [], "bonding": "shortest distance across 3.03 Å (S–Mg, the film's atom first); contacts within 1.17 times their covalent radii and 0.7 Å of both atoms' shortest: none", "structure": {"cell_A": [[8.877, 0.0, 0.0], [0.0, 8.877, 0.0], [0.0, 0.0, 51.84]], "symbols": "Mg O Mg O Mg O Mg O Mg O Mg O Mg O Mg O Mg O Mg O Mg O Mg O Mg O Mg O Mg O Mg O Mg O Mg O Mg O Mg O Mg O Mg O Mg O Mg O Mg O Mg O Mg O Mg O Mg O Mg O Mg O Mg O Mg O Mg O Mg O Mg O Mg O Mg O Mg O Mg O Mg O Mg O Mg O Mg O Mg O Mg O Mg O Mg O Mg O Mg O Mg O Mg O Mg O Mg O Mg O Mg O Mg O Mg O Mg O Mg O Mg O Mg O Mg O Mg O Mg O Mg O Mg O Mg O Mg O Mg O Mg O Mg O Mg O Mg O Mg O Mg O Mg O Mg O Mg O Mg O Mg O S Nd F F Nd S S Nd F F Nd S S Nd F F Nd S S Nd F F Nd S S Nd F F Nd S S Nd F F Nd S S Nd F F Nd S S Nd F F Nd S S Nd F F Nd S S Nd F F Nd S S Nd F F Nd S S Nd F F Nd S S Nd F F Nd S S Nd F F Nd S S Nd F F Nd S", "substrate_atoms": 162, "positions_from_the_learned_potential_A": [[8.87, 8.88, 6.57], [1.48, 1.48, 6.56], [1.48, 1.48, 8.66], [8.87, 8.88, 8.68], [2.96, 2.96, 10.76], [1.48, 1.48, 10.77], [1.48, 1.48, 12.86], [0.0, 2.96, 12.86], [0.0, 0.0, 14.95], [1.48, 1.48, 14.95], [1.48, 1.48, 17.04], [2.96, 0.0, 17.04], [8.88, 8.88, 19.15], [1.48, 1.48, 19.11], [1.48, 1.47, 21.24], [8.87, 8.87, 21.22], [8.85, 0.02, 23.42], [1.46, 1.46, 23.29], [8.87, 2.96, 6.57], [1.48, 4.44, 6.56], [1.48, 4.44, 8.66], [8.87, 2.96, 8.68], [2.96, 5.92, 10.76], [1.48, 4.44, 10.77], [1.48, 4.44, 12.86], [0.0, 5.92, 12.86], [0.0, 2.96, 14.95], [1.48, 4.44, 14.95], [1.48, 4.44, 17.04], [2.96, 2.96, 17.04], [0.0, 2.96, 19.14], [1.48, 4.44, 19.11], [1.49, 4.44, 21.25], [0.0, 2.96, 21.18], [0.0, 2.96, 23.25], [1.5, 4.42, 23.3], [8.87, 5.92, 6.57], [1.48, 7.4, 6.56], [1.48, 7.4, 8.66], [8.87, 5.92, 8.68], [2.96, 8.88, 10.76], [1.48, 7.4, 10.77], [1.48, 7.4, 12.86], [0.0, 8.88, 12.86], [0.0, 5.92, 14.95], [1.48, 7.4, 14.95], [1.48, 7.4, 17.04], [2.96, 5.92, 17.04], [0.0, 5.92, 19.16], [1.48, 7.4, 19.12], [1.47, 7.4, 21.26], [0.01, 5.92, 21.22], [0.03, 5.9, 23.44], [1.49, 7.42, 23.36], [2.96, 8.88, 6.57], [4.44, 1.48, 6.56], [4.44, 1.48, 8.66], [2.96, 8.88, 8.68], [5.92, 2.96, 10.76], [4.44, 1.48, 10.77], [4.44, 1.48, 12.86], [2.96, 2.96, 12.86], [2.96, 0.0, 14.95], [4.44, 1.48, 14.95], [4.44, 1.48, 17.04], [5.92, 8.88, 17.04], [2.96, 0.0, 19.15], [4.44, 1.48, 19.11], [4.45, 1.49, 21.26], [2.96, 0.01, 21.2], [2.97, 8.88, 23.31], [4.46, 1.47, 23.37], [2.96, 2.96, 6.57], [4.44, 4.44, 6.56], [4.44, 4.44, 8.66], [2.96, 2.96, 8.68], [5.92, 5.92, 10.76], [4.44, 4.44, 10.77], [4.44, 4.44, 12.86], [2.96, 5.92, 12.86], [2.96, 2.96, 14.95], [4.44, 4.44, 14.95], [4.44, 4.44, 17.04], [5.92, 2.96, 17.04], [2.96, 2.96, 19.15], [4.44, 4.44, 19.12], [4.43, 4.42, 21.26], [2.97, 2.95, 21.22], [2.94, 2.93, 23.43], [4.42, 4.46, 23.35], [2.96, 5.92, 6.57], [4.44, 7.4, 6.56], [4.44, 7.4, 8.66], [2.96, 5.92, 8.68], [5.92, 8.88, 10.76], [4.44, 7.4, 10.77], [4.44, 7.4, 12.86], [2.96, 8.88, 12.86], [2.96, 5.92, 14.95], [4.44, 7.4, 14.95], [4.44, 7.4, 17.04], [5.92, 5.92, 17.04], [2.96, 5.92, 19.15], [4.44, 7.4, 19.11], [4.44, 7.4, 21.21], [2.95, 5.92, 21.2], [2.96, 5.93, 23.31], [4.44, 7.4, 23.22], [5.92, 8.88, 6.57], [7.4, 1.48, 6.56], [7.4, 1.48, 8.66], [5.92, 8.88, 8.68], [8.88, 2.96, 10.76], [7.4, 1.48, 10.77], [7.4, 1.48, 12.86], [5.92, 2.96, 12.86], [5.92, 0.0, 14.95], [7.4, 1.48, 14.95], [7.4, 1.48, 17.04], [8.88, 0.0, 17.04], [5.92, 0.0, 19.15], [7.4, 1.48, 19.11], [7.39, 1.48, 21.24], [5.92, 0.0, 21.2], [5.92, 8.87, 23.31], [7.39, 1.51, 23.29], [5.92, 2.96, 6.57], [7.4, 4.44, 6.56], [7.4, 4.44, 8.66], [5.92, 2.96, 8.68], [8.88, 5.92, 10.76], [7.4, 4.44, 10.77], [7.4, 4.44, 12.86], [5.92, 5.92, 12.86], [5.92, 2.96, 14.95], [7.4, 4.44, 14.95], [7.4, 4.44, 17.04], [8.88, 2.96, 17.04], [5.92, 2.96, 19.15], [7.4, 4.44, 19.11], [7.4, 4.45, 21.25], [5.91, 2.97, 21.22], [5.94, 2.99, 23.43], [7.42, 4.45, 23.3], [5.92, 5.92, 6.57], [7.4, 7.4, 6.56], [7.4, 7.4, 8.66], [5.92, 5.92, 8.68], [8.88, 8.88, 10.76], [7.4, 7.4, 10.77], [7.4, 7.4, 12.86], [5.92, 8.88, 12.86], [5.92, 5.92, 14.95], [7.4, 7.4, 14.95], [7.4, 7.4, 17.04], [8.88, 5.92, 17.04], [5.92, 5.91, 19.15], [7.4, 7.4, 19.12], [7.41, 7.39, 21.26], [5.92, 5.91, 21.2], [5.91, 5.92, 23.3], [7.38, 7.38, 23.36], [1.68, 8.31, 45.28], [4.34, 7.42, 44.35], [3.45, 0.31, 42.71], [2.56, 6.53, 42.71], [1.67, 8.3, 41.08], [4.33, 7.42, 40.2], [1.67, 8.31, 38.15], [4.33, 7.42, 37.32], [3.45, 0.32, 35.76], [2.56, 6.53, 35.76], [1.67, 8.31, 34.2], [4.33, 7.42, 33.37], [1.67, 8.31, 31.32], [4.34, 7.42, 30.47], [3.44, 0.33, 28.79], [2.55, 6.52, 28.79], [1.67, 8.3, 27.21], [4.33, 7.42, 26.25], [3.46, 4.76, 45.28], [6.12, 3.87, 44.35], [5.23, 5.64, 42.71], [4.34, 2.98, 42.71], [3.45, 4.75, 41.08], [6.11, 3.87, 40.2], [3.45, 4.76, 38.15], [6.11, 3.87, 37.32], [5.22, 5.64, 35.76], [4.33, 2.98, 35.76], [3.45, 4.75, 34.2], [6.11, 3.87, 33.37], [3.45, 4.76, 31.32], [6.11, 3.86, 30.48], [5.23, 5.63, 28.79], [4.34, 2.98, 28.81], [3.45, 4.75, 27.22], [6.11, 3.81, 26.21], [7.01, 6.53, 45.28], [0.79, 5.64, 44.35], [8.78, 7.42, 42.71], [7.89, 4.75, 42.71], [7.0, 6.53, 41.08], [0.78, 5.64, 40.2], [7.0, 6.53, 38.15], [0.78, 5.64, 37.32], [8.77, 7.42, 35.76], [7.88, 4.76, 35.76], [7.0, 6.53, 34.2], [0.78, 5.64, 33.37], [7.0, 6.53, 31.32], [0.78, 5.64, 30.48], [8.78, 7.42, 28.8], [7.88, 4.75, 28.8], [7.01, 6.54, 27.21], [0.73, 5.65, 26.21], [8.78, 2.98, 45.28], [2.57, 2.09, 44.35], [1.68, 3.87, 42.71], [0.79, 1.2, 42.71], [8.77, 2.98, 41.08], [2.56, 2.09, 40.2], [8.77, 2.98, 38.15], [2.56, 2.09, 37.32], [1.67, 3.87, 35.76], [0.78, 1.2, 35.76], [8.77, 2.98, 34.2], [2.56, 2.09, 33.37], [8.77, 2.98, 31.32], [2.56, 2.09, 30.48], [1.67, 3.88, 28.8], [0.8, 1.21, 28.8], [8.77, 2.98, 27.23], [2.58, 2.15, 26.21], [5.23, 1.21, 45.28], [7.89, 0.32, 44.35], [7.0, 2.09, 42.71], [6.11, 8.3, 42.71], [5.22, 1.2, 41.08], [7.89, 0.32, 40.2], [5.22, 1.2, 38.15], [7.88, 0.32, 37.32], [7.0, 2.09, 35.76], [6.11, 8.31, 35.76], [5.22, 1.2, 34.2], [7.89, 0.32, 33.37], [5.22, 1.2, 31.32], [7.89, 0.31, 30.48], [7.0, 2.08, 28.8], [6.12, 8.31, 28.79], [5.21, 1.21, 27.2], [7.95, 0.3, 26.21]], "relaxed_positions_A": [[8.87, 8.88, 6.57], [1.48, 1.48, 6.56], [1.48, 1.48, 8.66], [8.87, 8.88, 8.68], [2.96, 2.96, 10.76], [1.48, 1.48, 10.77], [1.48, 1.48, 12.86], [0.0, 2.96, 12.86], [0.0, 0.0, 14.95], [1.48, 1.48, 14.95], [1.48, 1.48, 17.04], [2.96, 0.0, 17.04], [8.88, 8.88, 19.15], [1.48, 1.48, 19.14], [1.48, 1.47, 21.24], [8.87, 8.87, 21.26], [8.86, 0.02, 23.38], [1.46, 1.47, 23.33], [8.87, 2.96, 6.57], [1.48, 4.44, 6.56], [1.48, 4.44, 8.66], [8.87, 2.96, 8.68], [2.96, 5.92, 10.76], [1.48, 4.44, 10.77], [1.48, 4.44, 12.86], [0.0, 5.92, 12.86], [0.0, 2.96, 14.95], [1.48, 4.44, 14.95], [1.48, 4.44, 17.04], [2.96, 2.96, 17.04], [0.0, 2.96, 19.14], [1.48, 4.44, 19.14], [1.48, 4.44, 21.25], [0.0, 2.96, 21.22], [0.0, 2.96, 23.26], [1.49, 4.42, 23.34], [8.87, 5.92, 6.57], [1.48, 7.4, 6.56], [1.48, 7.4, 8.66], [8.87, 5.92, 8.68], [2.96, 8.88, 10.76], [1.48, 7.4, 10.77], [1.48, 7.4, 12.86], [0.0, 8.88, 12.86], [0.0, 5.92, 14.95], [1.48, 7.4, 14.95], [1.48, 7.4, 17.04], [2.96, 5.92, 17.04], [0.0, 5.92, 19.15], [1.48, 7.4, 19.15], [1.47, 7.4, 21.25], [0.01, 5.93, 21.26], [0.02, 5.9, 23.4], [1.49, 7.42, 23.43], [2.96, 8.88, 6.57], [4.44, 1.48, 6.56], [4.44, 1.48, 8.66], [2.96, 8.88, 8.68], [5.92, 2.96, 10.76], [4.44, 1.48, 10.77], [4.44, 1.48, 12.86], [2.96, 2.96, 12.86], [2.96, 0.0, 14.95], [4.44, 1.48, 14.95], [4.44, 1.48, 17.04], [5.92, 8.88, 17.04], [2.96, 0.0, 19.14], [4.44, 1.48, 19.15], [4.45, 1.49, 21.25], [2.96, 0.01, 21.24], [2.97, 8.88, 23.32], [4.46, 1.47, 23.44], [2.96, 2.96, 6.57], [4.44, 4.44, 6.56], [4.44, 4.44, 8.66], [2.96, 2.96, 8.68], [5.92, 5.92, 10.76], [4.44, 4.44, 10.77], [4.44, 4.44, 12.86], [2.96, 5.92, 12.86], [2.96, 2.96, 14.95], [4.44, 4.44, 14.95], [4.44, 4.44, 17.04], [5.92, 2.96, 17.04], [2.96, 2.96, 19.15], [4.44, 4.44, 19.14], [4.43, 4.43, 21.25], [2.97, 2.95, 21.26], [2.94, 2.94, 23.39], [4.41, 4.45, 23.42], [2.96, 5.92, 6.57], [4.44, 7.4, 6.56], [4.44, 7.4, 8.66], [2.96, 5.92, 8.68], [5.92, 8.88, 10.76], [4.44, 7.4, 10.77], [4.44, 7.4, 12.86], [2.96, 8.88, 12.86], [2.96, 5.92, 14.95], [4.44, 7.4, 14.95], [4.44, 7.4, 17.04], [5.92, 5.92, 17.04], [2.96, 5.92, 19.14], [4.44, 7.4, 19.14], [4.44, 7.4, 21.23], [2.95, 5.92, 21.24], [2.96, 5.93, 23.31], [4.44, 7.4, 23.27], [5.92, 8.88, 6.57], [7.4, 1.48, 6.56], [7.4, 1.48, 8.66], [5.92, 8.88, 8.68], [8.88, 2.96, 10.76], [7.4, 1.48, 10.77], [7.4, 1.48, 12.86], [5.92, 2.96, 12.86], [5.92, 0.0, 14.95], [7.4, 1.48, 14.95], [7.4, 1.48, 17.04], [8.88, 0.0, 17.04], [5.92, 0.0, 19.14], [7.4, 1.48, 19.14], [7.39, 1.48, 21.24], [5.92, 0.0, 21.24], [5.92, 8.86, 23.31], [7.39, 1.5, 23.33], [5.92, 2.96, 6.57], [7.4, 4.44, 6.56], [7.4, 4.44, 8.66], [5.92, 2.96, 8.68], [8.88, 5.92, 10.76], [7.4, 4.44, 10.77], [7.4, 4.44, 12.86], [5.92, 5.92, 12.86], [5.92, 2.96, 14.95], [7.4, 4.44, 14.95], [7.4, 4.44, 17.04], [8.88, 2.96, 17.04], [5.92, 2.96, 19.15], [7.4, 4.44, 19.14], [7.4, 4.44, 21.25], [5.91, 2.97, 21.26], [5.93, 2.98, 23.39], [7.41, 4.44, 23.34], [5.92, 5.92, 6.57], [7.4, 7.4, 6.56], [7.4, 7.4, 8.66], [5.92, 5.92, 8.68], [8.88, 8.88, 10.76], [7.4, 7.4, 10.77], [7.4, 7.4, 12.86], [5.92, 8.88, 12.86], [5.92, 5.92, 14.95], [7.4, 7.4, 14.95], [7.4, 7.4, 17.04], [8.88, 5.92, 17.04], [5.92, 5.92, 19.14], [7.4, 7.4, 19.14], [7.41, 7.39, 21.25], [5.92, 5.91, 21.23], [5.9, 5.91, 23.3], [7.38, 7.37, 23.43], [1.68, 8.31, 45.13], [4.34, 7.41, 44.2], [3.46, 0.31, 42.55], [2.57, 6.52, 42.55], [1.67, 8.3, 40.93], [4.34, 7.42, 40.05], [1.67, 8.3, 38.0], [4.34, 7.42, 37.17], [3.45, 0.31, 35.61], [2.56, 6.53, 35.61], [1.67, 8.3, 34.05], [4.34, 7.42, 33.22], [1.67, 8.3, 31.17], [4.34, 7.42, 30.32], [3.44, 0.33, 28.77], [2.55, 6.52, 28.78], [1.66, 8.29, 27.21], [4.33, 7.41, 26.36], [3.46, 4.76, 45.13], [6.12, 3.86, 44.2], [5.23, 5.64, 42.55], [4.34, 2.97, 42.55], [3.45, 4.75, 40.93], [6.11, 3.87, 40.05], [3.45, 4.75, 38.0], [6.11, 3.87, 37.17], [5.22, 5.64, 35.61], [4.34, 2.98, 35.61], [3.45, 4.75, 34.05], [6.11, 3.87, 33.22], [3.45, 4.75, 31.17], [6.11, 3.86, 30.34], [5.23, 5.63, 28.78], [4.34, 2.98, 28.79], [3.46, 4.74, 27.22], [6.12, 3.83, 26.33], [7.01, 6.53, 45.13], [0.79, 5.64, 44.2], [8.78, 7.41, 42.55], [7.89, 4.75, 42.55], [7.0, 6.53, 40.93], [0.79, 5.64, 40.05], [7.0, 6.53, 38.0], [0.79, 5.64, 37.17], [8.78, 7.42, 35.61], [7.89, 4.75, 35.61], [7.0, 6.53, 34.05], [0.79, 5.64, 33.22], [7.0, 6.53, 31.17], [0.79, 5.64, 30.34], [8.78, 7.41, 28.79], [7.88, 4.76, 28.79], [7.02, 6.55, 27.21], [0.74, 5.64, 26.33], [8.79, 2.98, 45.13], [2.57, 2.09, 44.2], [1.68, 3.86, 42.55], [0.79, 1.2, 42.55], [8.77, 2.97, 40.93], [2.56, 2.09, 40.05], [8.78, 2.98, 38.0], [2.56, 2.09, 37.17], [1.67, 3.86, 35.61], [0.79, 1.2, 35.61], [8.77, 2.98, 34.05], [2.56, 2.09, 33.22], [8.78, 2.98, 31.17], [2.57, 2.09, 30.34], [1.67, 3.88, 28.79], [0.8, 1.2, 28.79], [8.77, 2.98, 27.27], [2.57, 2.14, 26.33], [5.23, 1.2, 45.13], [7.9, 0.31, 44.2], [7.01, 2.09, 42.55], [6.12, 8.3, 42.55], [5.22, 1.2, 40.93], [7.89, 0.31, 40.05], [5.23, 1.2, 38.0], [7.89, 0.32, 37.17], [7.0, 2.09, 35.61], [6.11, 8.3, 35.61], [5.22, 1.2, 34.05], [7.89, 0.31, 33.22], [5.23, 1.2, 31.17], [7.89, 0.31, 30.33], [7.0, 2.08, 28.79], [6.12, 8.31, 28.77], [5.21, 1.21, 27.2], [7.93, 0.31, 26.34]], "largest_force_eV_per_A": 0.023}, "run_times": ["structure search with the learned potential PET-MAD and D3 (252 atoms): 331 s on 16 vCPUs (AMD EPYC).", "r²SCAN+rVV10 potentials and edges of a bulk crystal in our DFT code, 2 runs (2 to 6 atoms): 4 to 6 s each on 16 vCPUs (AMD EPYC, Intel Xeon).", "HSE06 band edges of a bulk crystal in our DFT code (2 atoms): 4 s on 16 vCPUs (AMD EPYC).", "HSE06 band edges of a bulk crystal in our DFT code (6 atoms): 16 s on 16 vCPUs (AMD EPYC).", "r²SCAN+rVV10 relaxation of a slab in our DFT code, 3 runs (90 to 252 atoms): 62 to 1,403 s each on 16 vCPUs (AMD EPYC, Intel Xeon).", "r²SCAN+rVV10 single point of a slab in our DFT code (252 atoms): 385 s on 60 vCPUs (Intel Xeon).", "r²SCAN+rVV10 single point of a slab in our DFT code, 2 runs (90 to 162 atoms): 65 to 159 s each on 16 vCPUs (AMD EPYC, Intel Xeon)."]}